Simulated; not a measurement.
{"series": "Adsorption of the chlorosilanes on bare NiSi(010), in the setting Pnma, whose b is the shortest axis, beyond DFT", "what_changes": "the number of Cl", "about": "These values are gathered from the members' own records, and the series may have further members that aren't given here. A pair of members is compared in the methods that have both. The methods disagree on it if two put it in opposite orders, each by more than any stated margin, and it's otherwise too close to tell if one is within that margin. Signs are counted likewise. A percentage is null where the mean size is within the margin. Agreement between methods doesn't show that they're right.", "quantities": [{"quantity": "adsorption energy, in eV", "methods_and_checks": ["Plane-wave PAW DFT, with one adsorbate in a periodic slab's cell. A learned potential proposed the poses, r²SCAN+rVV10 relaxed the best, and the other functionals took its lowest structure, which they relaxed again on metals and left as it was elsewhere, so another form may be lower in them. Each value is for the lowest structure found in which the adsorbate stays whole, counted from the clean slab and the free adsorbate, and is negative for binding. A member that reacted in every start, or in effect in its lowest structure, is missing. Reactions weren't searched for and no barrier was calculated, so a member with no remark on a lower product may be only metastable too. Members can also differ in their cell, as each one's coverage shows, and unlike surfaces in their slab's thickness and in how fully they're ended. The methods beyond DFT are single points on r²SCAN+rVV10's structures. The RPA takes the whole slab and PBEsol's orbitals, and rSE adds renormalised single excitations. A CCSD(T)-corrected value is RPA+rSE's on the slab, or failing that r²SCAN+rVV10's, plus CCSD(T)'s difference from it on a capped cluster."], "members": [{"member": "SiH4", "note": "0.9 per nm²; Si bonded to the surface's Ni at 2.32 Å; counted from a metastable form of the clean slab; the search also met a lower product of a reaction, at -1.75 eV in r²SCAN+rVV10; in r²SCAN+rVV10 its class is unchecked against measurements; in RPA its class is unchecked against measurements", "RPA": -0.46, "r²SCAN+rVV10": -0.95, "rev-vdW-DF2": -0.8, "vdW-DF2": 0.09, "RPBE": -0.2}, {"member": "SiCl4", "note": "0.9 per nm²; Cl bonded to the surface's Ni at 2.33 Å; counted from a metastable form of the clean slab; the search also met a lower product of a reaction, at -2.17 eV in r²SCAN+rVV10; in r²SCAN+rVV10 its class is unchecked against measurements; its own record has a doubt; in RPA its class is unchecked against measurements", "RPA": -0.86, "r²SCAN+rVV10": -1.4, "rev-vdW-DF2": -1.22}], "agreement": {"margin": 0.05, "all methods": {"on_each_member's_sign": {"agree": 1, "disagree": 1}, "on_each_pair's_order": {"agree": 1, "disagree": 0}}, "r²SCAN+rVV10 against RPA": {"on_each_member's_sign": {"agree": 2, "disagree": 0}, "on_each_pair's_order": {"agree": 1, "disagree": 0}, "mean_difference": -0.515, "mean_absolute_difference_as_percent_of_the_mean_size": 78.0, "mean_absolute_difference_in_changes_between_members_as_percent_of_their_mean_size": 12.5}, "rev-vdW-DF2 against RPA": {"on_each_member's_sign": {"agree": 2, "disagree": 0}, "on_each_pair's_order": {"agree": 1, "disagree": 0}, "mean_difference": -0.35, "mean_absolute_difference_as_percent_of_the_mean_size": 53.0, "mean_absolute_difference_in_changes_between_members_as_percent_of_their_mean_size": 5.0}}}]}